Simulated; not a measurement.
{"property": "nucleation of a metal on a surface: a small cluster, flat against heaped", "metal": "Nb", "atoms": 4, "substrate": "bare α-Al₂O₃(0001)", "series": ["Nb clusters on bare α-Al₂O₃(0001), by the number of atoms", "Clusters of 4 atoms on bare α-Al₂O₃(0001), by the metal", "Clusters of 4 Nb atoms, by the substrate"], "slab": "The slab was cut from the bulk crystal, with 4 Al–O₃–Al layers, of which the lowest is held. Its back is bare and relaxed. Its cell has 140 atoms.", "method": "Plane-wave PAW DFT, with a dipole correction, a 2×2 k-mesh and 0.03 eV of Gaussian smearing, from which the energies are extrapolated to none. r²SCAN+rVV10 (cutoff 570 eV) chose the structures. PBEsol (510 eV) and rev-vdW-DF2 (510 eV) relaxed those again wherever they give a value, with no wider search. All are on r²SCAN+rVV10's lattice. HSE06+D3(BJ) (510 eV) gives single points on r²SCAN+rVV10's structures. In the DFT code each final energy had a search for lower electronic states with collinear spins, which doesn't try every magnetic order. There is no spin–orbit, zero-point or thermal term, and no vibrations were calculated. The free atom is in each method's lowest state, which needn't be the real atom's.", "search": "The learned potentials PET-MAD-S v1.6.0 and PET-OMat-S v1.0.0 (with D3) and a third one relaxed 450 random, grown and altered starts, and any that split or came within 4.3 Å of its periodic image was dropped. r²SCAN+rVV10 at 450 eV on a 1×1 k-mesh shifted off Γ began to relax 19 of their low structures, and went on with 8, of which 4 had the full settings. A potential also chose some of the relaxations' steps, but every structure here ends on DFT's own forces (at most 0.06 eV/Å, or 0.08 in the other relaxed methods).", "definitions": "A cluster is heaped if an atom sits on top of others, or stands over 1.2 Å above one and clearly further from the slab, so an upright one counts. Any other is called flat, and can be tilted, puckered or even three-dimensional. Either may be a saddle. One under which a bond of the slab has parted counts apart, as reacted. Reactions, alloying and defects weren't searched for. But for their difference, the energies are of the lower of flat and heaped, and a positive binding is a gain.", "known_errors": "This method missed our own marks against measurements. In r²SCAN+rVV10, dimers' binding on metals had a median error of 47% (0.09 eV; always guessing the measured median gives 34%), too strong in 6 of 14, with the right sign in 10 of 11 changes over 0.1 eV. Lone atoms' binding, nearly all on metals, had a median error of 26% (0.53 eV; always guessing the measured median gives 15%), too strong in 21 of 26, with the right sign in 48 of 62 changes over 0.1 eV. Whether the flat cluster of six is the lower gave the observed wetting in 50 of 59 pairs, and wrongly said 'wets' in 9 and 'does not wet' in 0, while guessing that metals alone are wetted gets 50. No nitride, silica or passivated face was among these. A search of twice the effort from another seed, on 25 random pairs of this sort, ended over 0.1 eV lower for 8 of 129 structures and as much higher for 1 (by at most 1.2 eV, or 11% of that one's binding against free atoms). It found 6 forms that the first hadn't, and missed 3. With a denser mesh (and a metal one layer thicker) or a wider sheet, the binding per atom of 12 clusters of four against free atoms moved by at most 0.09 eV (2%). Heaped less flat moved by at most 0.11 eV (10% of its mean size), but for one case whose new search missed the lowest heap, by 2.0 eV.", "doubts": ["Some of these results are doubtful; see the notes after them."], "note": "Its flat form's atoms differ in height by 1.6 Å, so that form isn't a level layer.", "energies_eV": {"heaped less flat, for the whole cluster (positive if flat is lower)": {"r²SCAN+rVV10": 0.97, "PBEsol": 0.86, "rev-vdW-DF2": 0.82, "HSE06+D3(BJ)": 1.24}, "binding per atom, against lone adatoms": {"r²SCAN+rVV10": 1.47, "PBEsol": 1.96, "rev-vdW-DF2": 1.78, "HSE06+D3(BJ)": 1.48}, "binding of the last atom, against a lone adatom": {"r²SCAN+rVV10": 2.08, "PBEsol": 2.63, "rev-vdW-DF2": 2.41}, "energy per atom over the bulk metal": {"r²SCAN+rVV10": 2.11, "PBEsol": 2.25, "rev-vdW-DF2": 2.11}, "binding per atom, against free atoms": {"r²SCAN+rVV10": 4.65, "PBEsol": 5.46, "rev-vdW-DF2": 5.23, "HSE06+D3(BJ)": 4.69}, "binding against two clusters, of 2 and 2 atoms": {"r²SCAN+rVV10": 3.0, "PBEsol": 3.87, "rev-vdW-DF2": 3.61, "HSE06+D3(BJ)": 3.26}}, "agreement_on_the_sign": {"heaped less flat, for the whole cluster (positive if flat is lower)": "all 4 methods agree", "binding per atom, against lone adatoms": "all 4 methods agree"}, "structures_in_r²SCAN+rVV10": {"surface_cell_ang": [[12.58, 0.0], [-6.29, 10.89]], "flat": {"shape": "three-dimensional", "raised_atoms": 0, "distances_between_neighbours_ang": [2.46, 2.47, 2.62, 2.67, 2.94], "each_atom's_nearest_in_the_slab_ang": ["O 2.18, O 2.23, O 2.31", "Al 2.79", "O 2.34", "O 2.13, O 2.32"], "heights_over_the_clean_slab's_highest_atom_but_H_ang": [1.48, 3.06, 2.1, 1.57], "largest_move_of_a_slab_atom_but_H_ang": 0.57, "bader_charge_e": 1.6, "atoms'_Hirshfeld_moments_muB": [1.1, -0.1, -0.5, 1.2], "moment_of_the_cell_muB": 2.0, "highest_filled_and_lowest_empty_level_on_the_mesh_from_the_vacuum_eV": [-3.74, -2.96], "binding_within_the_cluster_lifted_off_and_frozen_eV": 10.0, "binding_of_that_frozen_cluster_to_the_slab_eV": 8.59, "distance_to_its_periodic_image_ang": 9.0, "atoms_from_its_middle_ang": ["Nb -0.06 -2.06 -0.57", "Nb -0.74 -0.28 1.01", "Nb 1.43 0.40 0.04", "Nb -0.63 1.94 -0.48"], "nearest_slab_atoms_ang": ["O 0.34 1.92 -2.37", "O -0.46 -0.82 -2.32", "O 1.23 -2.73 -2.27", "O -1.29 -3.17 -2.18", "O -2.15 1.43 -2.15", "O 2.15 -0.07 -2.13", "O -1.28 3.84 -2.13", "Al 1.65 2.94 -1.51", "Al -1.99 -0.24 -1.49", "Al 2.51 -1.73 -1.53", "Al -0.18 -2.23 -3.54", "Al -1.06 2.40 -3.49", "Al 0.71 0.33 -3.16"]}, "heaped": {"shape": "three-dimensional", "raised_atoms": 1, "distances_between_neighbours_ang": [2.17, 2.46, 2.69, 2.76, 2.78, 2.84], "each_atom's_nearest_in_the_slab_ang": ["Al 4.19", "Al 2.71", "O 2.33, O 2.38, O 2.39", "O 2.24, O 2.28, O 2.30"], "heights_over_the_clean_slab's_highest_atom_but_H_ang": [4.03, 3.23, 1.64, 1.55], "largest_move_of_a_slab_atom_but_H_ang": 0.59, "bader_charge_e": 0.87, "atoms'_Hirshfeld_moments_muB": [0.8, -0.3, 0.4, 1.0], "moment_of_the_cell_muB": 2.0, "highest_filled_and_lowest_empty_level_on_the_mesh_from_the_vacuum_eV": [-3.86, -3.02], "binding_within_the_cluster_lifted_off_and_frozen_eV": 11.28, "binding_of_that_frozen_cluster_to_the_slab_eV": 6.33, "distance_to_its_periodic_image_ang": 10.2, "atoms_from_its_middle_ang": ["Nb 0.40 0.37 1.42", "Nb -1.09 -0.98 0.62", "Nb 1.16 -0.61 -0.97", "Nb -0.47 1.22 -1.06"], "nearest_slab_atoms_ang": ["O -1.65 0.39 -2.77", "O 0.87 0.80 -2.86", "O -0.78 2.77 -2.74", "O 0.14 -1.74 -2.74", "O 2.69 -1.13 -2.73", "Al -1.46 -1.28 -2.05", "Al 1.24 -0.74 -3.80", "Al 2.17 1.86 -2.07", "Al -0.52 1.32 -4.07", "Al 3.03 -2.78 -2.33"]}}, "states_in_HSE06+D3(BJ)": {"flat": {"moment_of_the_cell_muB": 2.0, "highest_filled_and_lowest_empty_level_on_the_mesh_from_the_vacuum_eV": [-3.99, -2.55]}, "heaped": {"moment_of_the_cell_muB": 2.0, "highest_filled_and_lowest_empty_level_on_the_mesh_from_the_vacuum_eV": [-3.94, -2.73]}, "clean slab": {"band_edges_from_the_vacuum_on_a_3x3_mesh_through_Gamma_eV": [-7.36, -1.19]}, "D3's_part_of_heaped_less_flat_which_can_jump_with_coordination_eV": 0.36}, "lone_adatom": {"binding_against_the_free_atom_eV": {"r²SCAN+rVV10": 3.18, "PBEsol": 3.5, "rev-vdW-DF2": 3.45, "HSE06+D3(BJ)": 3.2}, "in_r²SCAN+rVV10": {"each_atom's_nearest_in_the_slab_ang": ["O 2.13, O 2.17, O 2.18"], "heights_over_the_clean_slab's_highest_atom_but_H_ang": [1.41], "largest_move_of_a_slab_atom_but_H_ang": 0.62, "bader_charge_e": 0.92, "atoms'_Hirshfeld_moments_muB": [1.7], "moment_of_the_cell_muB": 1.0, "highest_filled_and_lowest_empty_level_on_the_mesh_from_the_vacuum_eV": [-4.1, -2.86]}}, "free_atom's_unpaired_electrons": {"r²SCAN+rVV10": 5.0, "PBEsol": 5.0, "rev-vdW-DF2": 5.0, "HSE06+D3(BJ)": 5.0}, "bulk_metal_cohesive_energy_eV": {"r²SCAN+rVV10": 6.76, "PBEsol": 7.7, "rev-vdW-DF2": 7.34}, "clean_slab_in_r²SCAN+rVV10": {"band_edges_from_the_vacuum_on_a_3x3_mesh_through_Gamma_eV": [-6.64, -1.28]}, "other_runs": "Those of the lone adatom, the clean slab and the other references are in this pair's record of two atoms, and each smaller cluster's in its own.", "notes_on_the_results": {"doubts": ["The program questioned the state or energy of the free atom in PBEsol (fractionally_occupied_shell) and the free atom in rev-vdW-DF2 (fractionally_occupied_shell)."]}, "run_times": ["relaxations with a learned potential, and not DFT, 5 runs (144 atoms): 1 to 19 s each on one shared H100.", "search for a cluster's structures on the learned potential PET-MAD-S v1.6.0 (144 atoms): 853 s on 8 vCPUs (Intel Xeon).", "search for a cluster's structures on the learned potential PET-OMat-S v1.0.0 (144 atoms): 970 s on 8 vCPUs (AMD EPYC).", "r²SCAN+rVV10 points of a first look at a cluster, in the DFT code, 9 runs (144 atoms): 237 to 612 s each on 8 vCPUs (AMD EPYC, Intel Xeon).", "r²SCAN+rVV10 points of a first look at a cluster (first steps chosen on PET-OMat-S v1.0.0, corrected to them), in the DFT code, 6 runs (144 atoms): 286 to 1,047 s each on 8 vCPUs (AMD EPYC, AMD EPYC 9755, Intel Xeon).", "r²SCAN+rVV10 points of a first look at a cluster (first steps chosen on PET-MAD-S v1.6.0, corrected to them), in the DFT code, 4 runs (144 atoms): 282 to 1,585 s each on 8 vCPUs (AMD EPYC, AMD EPYC 9755, Intel Xeon).", "r²SCAN+rVV10 points that relax a cluster (first steps chosen on PET-OMat-S v1.0.0, corrected to them), in the DFT code, 3 runs (144 atoms): 1,067 to 1,394 s each on 8 vCPUs (AMD EPYC, AMD EPYC 9755, Intel Xeon).", "r²SCAN+rVV10 points that relax a cluster (first steps chosen on PET-MAD-S v1.6.0, corrected to them), in the DFT code (144 atoms): 1,007 s on 8 vCPUs (Intel Xeon).", "r²SCAN+rVV10 points that relax a cluster, in the DFT code, 4 runs (144 atoms): 286 to 1,079 s each on 8 vCPUs (AMD EPYC, Intel Xeon).", "r²SCAN+rVV10 points that relax a cluster, with the search for lower states (first steps chosen on PET-OMat-S v1.0.0, corrected to them), in the DFT code (144 atoms): 2,757 s on 16 vCPUs (AMD EPYC).", "r²SCAN+rVV10 points that relax a cluster, with the search for lower states (first steps chosen on PET-MAD-S v1.6.0, corrected to them), in the DFT code (144 atoms): 3,462 s on 16 vCPUs (Intel Xeon).", "r²SCAN+rVV10 points that relax a cluster, with the search for lower states, in the DFT code, 2 runs (144 atoms): 1,645 to 1,788 s each on 16 vCPUs (AMD EPYC, Intel Xeon).", "PBEsol points that relax a cluster, with the search for lower states (first steps chosen on PET-OMat-S v1.0.0, corrected to them), in the DFT code (144 atoms): 2,682 s on 16 vCPUs (Intel Xeon).", "rev-vdW-DF2 points that relax a cluster, with the search for lower states (first steps chosen on PET-OMat-S v1.0.0, corrected to them), in the DFT code (144 atoms): 3,400 s on 16 vCPUs (Intel Xeon).", "HSE06+D3(BJ) single point of a cluster on its slab, with the search for lower states, in the DFT code, 2 runs (144 atoms): 2,119 to 2,473 s each on 32 vCPUs (AMD EPYC).", "r²SCAN+rVV10 single points of a cluster lifted off its slab, with the search for lower states, in the DFT code, 2 runs (4 atoms): 750 to 1,355 s each on 8 vCPUs (Intel Xeon).", "PBEsol points that relax a cluster, with the search for lower states, in the DFT code (144 atoms): 1,534 s on 16 vCPUs (Intel Xeon).", "rev-vdW-DF2 points that relax a cluster, with the search for lower states, in the DFT code (144 atoms): 832 s on 16 vCPUs (AMD EPYC)."]}